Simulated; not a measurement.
{"property": "how strain changes a point defect's energies", "host": "rutile SnO2", "formula": "SnO2", "defect": "In on a site of Sn paired with Sb on a site of Sn", "symbol": "In_Sn–Sb_Sn", "method": "Plane-wave PAW DFT, in a supercell of 120 sites with one k-point away from Γ, Gaussian smearing of 0.01 eV and no symmetry, at 0 K and without vibrations, dispersion or spin–orbit coupling. Each charge starts from its own lowest site, structure and spin, which a search of many sites, rebonded shapes and random moves had found in r²SCAN and HSE06, without strain and with an older build. HSE06 relaxed the atoms to 0.005 eV/Å without strain, and to 0.01 at each strain of the series. DD-r²SCAN, r²SCAN and HSEsol each moved the atoms again, without strain. Each method has its own lattice and elastic constants, and its cutoff's middle is 510 eV in HSE06, 570 eV in DD-r²SCAN, 570 eV in r²SCAN and 570 eV in HSEsol. DD-r²SCAN is a dielectric-dependent global hybrid on r²SCAN, whose 24.3% of exact exchange is the inverse of r²SCAN's optical permittivity. G₀W₀ gives only the slope of the host's gap, on r²SCAN's orbitals and lattice and among 4×4×4 k-points, and warned that its gap or screening isn't converged. Each relaxed cell was searched for lower electronic states, with an open shell's net spin held. A strained one starts from the unstrained structure and magnetic order, so another form may come lower under strain. Dipoles come from the stress less the perfect supercell's, averaged over the defect's own symmetry. Charged formation energies have Kumagai and Oba's correction, with r²SCAN's static permittivity and its slope in the strain. Their dipoles take the band edge's own slope, in place of the program's estimated offset.", "known_error": "Against measurements, and as a share of their mean size, HSE06 missed the volumes of 12 dopants in Si, Ge, GaAs and diamond by 20% on average, the pressure shifts of 16 levels in Si, Ge, GaAs and InP by 19%, and the traceless dipoles of 6 defects in Si and diamond by 26%, with every clear sign right. Most of those levels' shifts are largely the band's own. No other host was checked, and so no oxide or nitride.", "definitions": "Strain and stress are positive in tension. The conventional cell's a lies along x and its b in the plane of x and y, and tensors are listed as xx, yy, zz, yz, xz and xy. The elastic dipole is minus the formation energy's slope in the strain, with the atoms' chemical potentials fixed. The relaxation volume is that energy's slope in the pressure, where 1 Å³ is 6.24 meV/GPa. It's the crystal's change of volume at a fixed number of sites. An atom's listed neighbours are only its nearest, and may leave out bonds that are over about a tenth longer. A charged defect's values depend on where its electrons go, and have the Fermi level tied to the valence band's top unless they name the conduction band. Where a strain splits either edge, dipoles and slopes take its mean, while the series takes the highest valence state and the lowest conduction one. Under biaxial strain the crystal is a film on the named plane with a free face, and under uniaxial stress a bar along the named direction with free sides, both by linear elasticity. The values hold only for the printed form and its copies under the host's symmetry. Any form on an unlike site or along an unlike bond wasn't strained, though it can lie close in energy and have slopes of the other sign.", "notes": ["All the methods share a supercell and k-point that needn't have the host's symmetry. Where an unpaired electron has nearly equal orbitals to choose from, that can pick one or turn the dipole.", "r²SCAN has no value for the charge +1, since a carrier spread over the supercell."], "host_crystal": {"space_group": "P4_2/mnm", "a_b_c_Å": {"HSE06": [4.755, 4.755, 3.188], "DD-r²SCAN": [4.721, 4.721, 3.172], "r²SCAN": [4.76, 4.76, 3.201], "HSEsol": [4.718, 4.718, 3.172]}, "volume_per_atom_Å3": {"HSE06": 12.01, "DD-r²SCAN": 11.78, "r²SCAN": 12.08, "HSEsol": 11.77}, "bulk_modulus_GPa": {"HSE06": 206, "DD-r²SCAN": 227, "r²SCAN": 203, "HSEsol": 220}, "elastic_constants_in_HSE06_GPa": {"C11": 259, "C12": 173, "C13": 155, "C33": 454, "C44": 101, "C66": 206}, "band_gap_eV": {"HSE06": 2.94, "DD-r²SCAN": 4.32, "r²SCAN": 1.78, "HSEsol": 3.08}, "gap_under_pressure_meV_per_GPa": {"HSE06": 55.0, "DD-r²SCAN": 53.7, "r²SCAN": 53.5, "HSEsol": 53.4, "G₀W₀": 69.0}, "dipole_to_add_per_unit_charge_for_the_conduction_band_in_HSE06_eV": [10.5, 10.5, 15.2, 0.0, 0.0, 0.0]}, "states": [{"charge": 1, "net_spin_μB": 1, "structure_in_HSE06": {"point_group_within_0.04_Å": "m", "in_words": "One Sb has 6 O at 1.96 to 2.00 Å, and lies on a site of Sn, which in the perfect crystal has 6 neighbours at a mean 2.06 Å. One In has 6 O at 2.10 to 2.27 Å, and lies on a site of Sn, which in the perfect crystal has 6 neighbours at a mean 2.06 Å. The largest moments, in μB, are 0.84 on O.", "nearest_atoms_Å": ["Sb 0.05 -0.05 1.57", "In -0.05 0.05 -1.57", "O 0.95 -0.95 0.09", "O -0.91 0.90 0.15", "O 0.95 -0.95 3.10", "O -0.86 0.86 3.11", "O 1.46 1.37 1.57", "O -1.37 -1.47 1.57", "O -1.41 -1.55 -1.64", "O 1.53 1.43 -1.64", "O -0.90 0.90 -3.29", "O 1.00 -1.00 -3.30"]}, "Bader_charges_and_volumes_in_HSE06": "Sb +3.13 e and 8.8 Å³; In +2.05 e and 11.3 Å³; the perfect host's O -1.32 e and 13.1 Å³; the perfect host's Sn +2.64 e and 9.8 Å³", "elastic_dipole_eV": {"HSE06": [2.8, 2.8, 4.2, -0.4, 0.4, -5.1], "DD-r²SCAN": [2.8, 2.8, 4.4, -0.4, 0.4, -5.5], "HSEsol": [2.5, 2.5, 4.0, -0.4, 0.4, -4.8]}, "relaxation_volume_Å3": {"HSE06": 2.3, "DD-r²SCAN": 2.2, "HSEsol": 2.0}, "relaxation_volume_with_the_Fermi_level_at_the_conduction_band_Å3": {"HSE06": 11.1, "DD-r²SCAN": 10.8, "HSEsol": 10.6}, "slopes_of_the_formation_energy": {"meV_per_%_of_biaxial_strain": {"(0 0 1)": {"HSE06": -26, "DD-r²SCAN": -26, "HSEsol": -22}}, "meV_per_%_of_strain_under_uniaxial_stress": {"[1 0 0]": {"HSE06": -6, "DD-r²SCAN": -5, "HSEsol": -4}}}}, {"charge": 0, "net_spin_μB": 0, "structure_in_HSE06": {"point_group_within_0.1_Å": "mm2", "in_words": "One Sb has 6 O at 1.96 to 2.01 Å, and lies on a site of Sn, which in the perfect crystal has 6 neighbours at a mean 2.06 Å. One In has 6 O at 2.11 to 2.18 Å, and lies on a site of Sn, which in the perfect crystal has 6 neighbours at a mean 2.06 Å.", "nearest_atoms_Å": ["Sb 0.00 0.00 1.60", "In 0.00 0.00 -1.60", "O -0.92 0.92 0.15", "O 0.92 -0.92 0.15", "O 1.42 1.42 1.61", "O 0.90 -0.90 3.14", "O -1.42 -1.42 1.61", "O -0.90 0.90 3.14", "O -1.49 -1.50 -1.58", "O 1.49 1.50 -1.58", "O 0.94 -0.95 -3.26", "O -0.94 0.95 -3.26"]}, "Bader_charges_and_volumes_in_HSE06": "Sb +3.13 e and 8.9 Å³; In +2.06 e and 11.2 Å³", "elastic_dipole_eV": {"HSE06": [1.5, 1.5, 2.3, 0.0, 0.0, -0.1], "DD-r²SCAN": [1.5, 1.5, 2.3, 0.0, 0.0, -0.1], "r²SCAN": [1.4, 1.4, 2.2, 0.0, 0.0, -0.1], "HSEsol": [1.4, 1.4, 2.1, 0.0, 0.0, -0.1]}, "relaxation_volume_Å3": {"HSE06": 1.3, "DD-r²SCAN": 1.1, "r²SCAN": 1.2, "HSEsol": 1.1}, "slopes_of_the_formation_energy": {"meV_per_%_of_biaxial_strain": {"(0 0 1)": {"HSE06": -14, "DD-r²SCAN": -13, "r²SCAN": -14, "HSEsol": -13}}, "meV_per_%_of_strain_under_uniaxial_stress": {"[1 0 0]": {"HSE06": -3, "DD-r²SCAN": -3, "r²SCAN": -3, "HSEsol": -3}}}}], "levels": [{"transition": "(+1/0)", "above_the_valence_band_eV": {"HSE06": 0.27, "DD-r²SCAN": 0.89, "HSEsol": 0.18}, "growth_of_its_distance_from_the_valence_band_meV_per_GPa": {"HSE06": -7, "DD-r²SCAN": -7, "HSEsol": -6}, "growth_of_its_distance_from_the_conduction_band_meV_per_GPa": {"HSE06": 62, "DD-r²SCAN": 60, "HSEsol": 59}}], "agreement_of_the_methods": "Each of the defect's volumes and slopes has 3 to 4 methods. Of the 7 that aren't close to zero, they agree on every sign, and their range is a median 12% of the largest size. They agree on the order of the charges' volumes.", "series_in_HSE06": {"hydrostatic_pressure": {"volume_change_%": [-1.5, 0.0, 1.5], "pressure_GPa": [3.22, 0.0, -2.96], "band_gap_eV": [3.117, 2.944, 2.778], "charge_+1": {"change_in_formation_energy_meV": [44, 0, -46], "the_same_at_the_conduction_band_meV": [217, 0, -212], "mean_distance_from_Sb_to_its_6_nearest_O_Å": [1.978, 1.986, 1.995], "mean_distance_from_In_to_its_6_nearest_O_Å": [2.134, 2.145, 2.156]}, "charge_0": {"change_in_formation_energy_meV": [24, 0, -25], "mean_distance_from_Sb_to_its_6_nearest_O_Å": [1.98, 1.988, 1.996], "mean_distance_from_In_to_its_6_nearest_O_Å": [2.129, 2.141, 2.152]}, "(+1/0)_above_the_valence_band_eV": [0.25, 0.27, 0.292]}, "biaxial_strain_on_(0 0 1)": {"strain_%": [-2.0, -1.0, 0.0, 1.0, 2.0], "stress_GPa": [-6.99, -3.38, 0.0, 3.14, 6.02], "volume_change_per_unit_strain": 1.32, "band_gap_eV": [3.184, 3.058, 2.944, 2.844, 2.76], "rise_of_the_valence_top_beyond_its_mean_slope_meV": [-8, -2, 0, -2, -9], "charge_+1": {"change_in_formation_energy_meV": [44, 24, 0, -30, -65], "the_same_at_the_conduction_band_meV": [283, 138, 0, -130, -250], "mean_distance_from_Sb_to_its_6_nearest_O_Å": [1.973, 1.98, 1.986, 1.993, 1.999], "mean_distance_from_In_to_its_6_nearest_O_Å": [2.132, 2.139, 2.145, 2.152, 2.158]}, "charge_0": {"change_in_formation_energy_meV": [26, 14, 0, -15, -32], "mean_distance_from_Sb_to_its_6_nearest_O_Å": [1.975, 1.982, 1.988, 1.995, 2.001], "mean_distance_from_In_to_its_6_nearest_O_Å": [2.127, 2.134, 2.141, 2.148, 2.154]}, "(+1/0)_above_the_valence_band_eV": [0.252, 0.259, 0.27, 0.285, 0.304]}, "uniaxial_stress_along_[1 0 0]": {"strain_%": [-1.0, 0.0, 1.0], "stress_GPa": [-1.34, 0.0, 1.36], "volume_change_per_unit_strain": 0.27, "band_gap_eV": [2.968, 2.944, 2.923], "charge_+1": {"change_in_formation_energy_meV": [1, 0, -9], "the_same_at_the_conduction_band_meV": [25, 0, -30], "mean_distance_from_Sb_to_its_6_nearest_O_Å": [1.985, 1.986, 1.988], "mean_distance_from_In_to_its_6_nearest_O_Å": [2.144, 2.145, 2.147]}, "charge_0": {"change_in_formation_energy_meV": [2, 0, -3], "mean_distance_from_Sb_to_its_6_nearest_O_Å": [1.987, 1.988, 1.99], "mean_distance_from_In_to_its_6_nearest_O_Å": [2.139, 2.141, 2.142]}, "(+1/0)_above_the_valence_band_eV": [0.271, 0.27, 0.276]}}, "run_times": ["HSE06 relaxation and search for lower states of the perfect supercell, in the DFT code (120 atoms): 27 s on one H200.", "HSE06 relaxation and search for lower states, in the DFT code, 2 runs (120 atoms): 24 to 30 s each on one H100.", "HSE06 relaxations and searches for lower states under strain of the perfect supercell, in the DFT code, 2 runs (120 atoms): 42 to 43 s each on one H200.", "HSE06 relaxations and searches for lower states under strain of the perfect supercell, in the DFT code (120 atoms): 67 s on one H100.", "HSE06 relaxations and searches for lower states under strain, in the DFT code, 2 runs (120 atoms): 161 to 172 s each on one H100.", "DD-r²SCAN relaxation and search for lower states of the perfect supercell, in the DFT code (120 atoms): 31 s on one H200.", "DD-r²SCAN relaxation and search for lower states, in the DFT code, 2 runs (120 atoms): 32 to 44 s each on one H100.", "r²SCAN relaxation and search for lower states of the perfect supercell, in the DFT code (120 atoms): 69 s on 8 vCPUs (AMD EPYC).", "r²SCAN relaxation and search for lower states, in the DFT code, 2 runs (120 atoms): 163 to 443 s each on 8 vCPUs (AMD EPYC 9755).", "HSEsol relaxation and search for lower states of the perfect supercell, in the DFT code (120 atoms): 30 s on one H200.", "HSEsol relaxation and search for lower states, in the DFT code, 2 runs (120 atoms): 35 to 37 s each on one H100."]}